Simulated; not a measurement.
{"material": "amorphous Al₆₁Si₂₁Y₁₃Ti₅ oxide", "family": "silicate, aluminate and oxynitride glasses", "design": {"Al": 61, "Mg": 0, "Sr": 0, "La": 0, "Y": 13, "Sc": 0, "Ta": 0, "Ti": 5, "nitrogen": 0}, "nominal_atomic_percent": {"Al": 23.19, "Si": 7.99, "Y": 4.94, "Ti": 1.9, "O": 61.98}, "method": "One small cell of this glass, which a learned potential quenched from the melt. r²SCAN in the DFT code relaxed the atoms without spin, in a cell whose volume the potential had set, and HSE06 was run on the result. A gap lies between a cell's highest filled and lowest empty levels at Γ, so tail and defect states count. The formation energy is from the elements' crystals and O₂ and N₂ molecules, with no correction. The quench is many orders of magnitude faster than any real melt's, and the glass has no hydrogen or pores, so a deposited film may be denser or lighter. This composition may crystallise or unmix when it is really melted.", "check_against_measurements": "None of these values has been checked against measurements.", "atoms_in_the_cell": {"Al": 18, "O": 49, "Si": 6, "Ti": 2, "Y": 4}, "shows_crystalline_order": false, "formation_energy_ev_per_atom": -3.18, "r2scan_gap_ev": 3.948, "hse06_gap_ev": 5.322, "relaxation": {"converged": true, "steps": 5, "energy_change_ev": -0.088, "largest_force_left_ev_per_angstrom": 0.059}, "structure_from_the_learned_potential": {"cubic_cell_side_angstrom": 9.965, "positions_angstrom": {"Al": [[8.241, 8.573, 4.819], [3.129, 2.177, 1.952], [6.835, 3.871, 3.853], [3.935, 9.013, 2.574], [0.069, 3.944, 3.358], [7.499, 1.994, 8.806], [6.056, 7.639, 0.667], [5.724, 5.888, 8.327], [3.396, 0.531, 7.852], [9.962, 2.224, 0.574], [0.372, 0.878, 3.206], [9.752, 4.662, 8.139], [7.832, 6.105, 2.764], [2.517, 9.418, 5.285], [5.616, 0.531, 0.806], [8.735, 7.281, 9.877], [4.76, 3.051, 9.337], [3.019, 3.772, 7.653]], "O": [[5.353, 7.097, 7.092], [6.165, 5.132, 2.824], [8.645, 0.06, 3.846], [7.243, 5.076, 7.979], [0.38, 6.063, 7.231], [9.75, 6.234, 2.359], [9.692, 7.675, 5.191], [8.975, 3.823, 6.666], [7.859, 0.257, 8.612], [2.897, 3.8, 5.915], [6.892, 2.18, 3.506], [2.09, 5.878, 1.397], [7.109, 8.857, 6.093], [3.881, 3.334, 0.854], [3.181, 3.272, 3.339], [8.43, 4.512, 3.514], [1.508, 1.348, 1.603], [9.525, 0.85, 6.723], [1.334, 3.733, 8.118], [0.055, 8.372, 0.453], [2.014, 7.885, 6.04], [0.312, 0.807, 9.358], [6.717, 2.591, 7.394], [4.18, 0.715, 1.889], [3.591, 2.202, 8.343], [6.792, 0.05, 1.962], [2.435, 0.775, 6.393], [1.352, 9.644, 3.99], [7.618, 7.021, 1.272], [7.382, 7.299, 3.98], [3.922, 8.852, 4.342], [3.614, 5.811, 4.098], [5.256, 6.205, 0.016], [9.701, 5.698, 9.73], [8.857, 2.993, 9.362], [4.909, 9.869, 7.339], [0.406, 2.394, 4.082], [9.028, 1.48, 1.943], [4.509, 4.496, 8.275], [6.501, 4.396, 5.484], [9.886, 8.511, 7.799], [0.411, 3.815, 1.545], [2.375, 8.553, 1.896], [2.662, 9.527, 9.118], [7.32, 7.566, 8.864], [4.999, 7.686, 2.174], [1.261, 4.935, 4.191], [6.075, 2.009, 9.903], [5.517, 9.098, 9.787]], "Si": [[7.333, 3.954, 6.804], [0.58, 5.433, 1.155], [7.712, 0.991, 2.835], [9.421, 0.087, 8.111], [0.523, 7.506, 6.626], [2.81, 4.418, 4.427]], "Ti": [[1.501, 9.434, 0.482], [6.27, 8.779, 7.718]], "Y": [[1.415, 7.244, 3.545], [0.799, 2.424, 6.231], [4.23, 5.424, 1.762], [5.379, 7.108, 4.858]]}}, "structure_relaxed_by_dft": {"cubic_cell_side_angstrom": 9.965, "positions_angstrom": {"Al": [[8.233, 8.579, 4.825], [3.161, 2.199, 1.932], [6.839, 3.867, 3.875], [3.932, 9.016, 2.564], [0.065, 3.938, 3.35], [7.51, 1.981, 8.801], [6.059, 7.64, 0.656], [5.733, 5.898, 8.339], [3.388, 0.51, 7.847], [0.015, 2.21, 0.563], [0.374, 0.878, 3.204], [9.75, 4.662, 8.142], [7.82, 6.106, 2.777], [2.506, 9.411, 5.294], [5.643, 0.523, 0.81], [8.715, 7.288, 9.878], [4.782, 3.028, 9.294], [3.032, 3.781, 7.633]], "O": [[5.344, 7.101, 7.107], [6.145, 5.145, 2.878], [8.656, 0.069, 3.848], [7.248, 5.076, 7.992], [0.365, 6.067, 7.228], [9.742, 6.242, 2.372], [9.684, 7.691, 5.196], [8.969, 3.813, 6.683], [7.867, 0.244, 8.626], [2.899, 3.806, 5.895], [6.903, 2.181, 3.501], [2.085, 5.879, 1.408], [7.081, 8.847, 6.081], [3.912, 3.34, 0.822], [3.199, 3.318, 3.304], [8.428, 4.514, 3.523], [1.531, 1.364, 1.604], [9.488, 0.887, 6.74], [1.344, 3.737, 8.108], [0.043, 8.364, 0.466], [2.01, 7.868, 6.034], [0.346, 0.798, 9.349], [6.701, 2.598, 7.414], [4.201, 0.723, 1.886], [3.581, 2.19, 8.33], [6.82, 0.029, 1.961], [2.396, 0.752, 6.415], [1.349, 9.647, 3.994], [7.609, 7.012, 1.282], [7.366, 7.316, 3.978], [3.894, 8.831, 4.332], [3.585, 5.837, 4.099], [5.272, 6.184, 0.032], [9.696, 5.697, 9.738], [8.87, 2.976, 9.357], [4.894, 9.837, 7.32], [0.41, 2.394, 4.081], [9.037, 1.484, 1.943], [4.528, 4.487, 8.257], [6.505, 4.406, 5.501], [9.897, 8.538, 7.784], [0.421, 3.828, 1.541], [2.368, 8.567, 1.898], [2.659, 9.478, 9.107], [7.294, 7.557, 8.874], [5.004, 7.694, 2.169], [1.254, 4.928, 4.191], [6.089, 2.002, 9.91], [5.515, 9.102, 9.774]], "Si": [[7.331, 3.96, 6.824], [0.574, 5.452, 1.166], [7.723, 0.987, 2.833], [9.42, 0.1, 8.11], [0.517, 7.512, 6.627], [2.801, 4.432, 4.417]], "Ti": [[1.504, 9.42, 0.461], [6.258, 8.764, 7.707]], "Y": [[1.438, 7.237, 3.548], [0.777, 2.427, 6.244], [4.232, 5.425, 1.766], [5.382, 7.118, 4.868]]}}, "run_times": ["a learned potential's quench at 7 K/ps in LAMMPS, 4 melts to a run, 4 runs (397 to 402 atoms): 2,824 to 3,056 s each on 4 vCPUs (Intel Xeon).", "a learned potential's quench of 6 small cells in LAMMPS (79 atoms): 280 s on 4 vCPUs (AMD EPYC).", "r²SCAN relaxation, 6 runs (79 to 81 atoms): 19 to 55 s each on 16 vCPUs (AMD EPYC, Intel Xeon).", "r²SCAN single point, 6 runs (79 to 81 atoms): 7 to 13 s each on 16 vCPUs (Intel Xeon).", "HSE06 single point, 6 runs (79 to 81 atoms): 23 to 28 s each on 16 vCPUs (Intel Xeon)."]}